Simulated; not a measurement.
{"formula": "La2GeSi", "space_group": "Pmc2_1", "property": "plasma frequency and Fermi velocity", "method": {"name": "r²SCAN", "program": "The DFT code and BoltzTraP2 26.3.1", "known_error": "In our tests on 28 metals, its plasma frequencies missed the measured ones by 13% in the median and were mostly too high, most of all in the magnets Fe and FeSn, at 1.7 and 2.6 times the measured."}, "notes": ["BoltzTraP2 interpolated the bands from 712 irreducible k-points. The sums over the Fermi surface are at 300 K, without spin–orbit coupling. The plasma frequency is Drude's, unscreened. All electrons are taken to have one mean free path λ, which isn't calculated. Correlations that make electrons heavier are left out.", "These are the figures of the magnetic order that is given, and can change much with that order."], "caution": "The crystal's structure or ground state is in some doubt; see the notes after the results.", "structure": {"cell": {"a": 4.083, "b": 6.105, "c": 8.484}, "sites": [["La", "2a", 0, 0.1335, 0], ["La", "2b", 0.5, 0.3632, 0.3604], ["Ge", "2a", 0, 0.371, 0.6469], ["Si", "2b", 0.5, 0.1277, 0.7148]], "relaxed_in": "r²SCAN", "starting_structure": "a guess, made by putting other elements into another crystal's structure, and relaxing or resizing it with learned potentials"}, "values": {"plasma_frequency_eV": 2.51, "rms_fermi_velocity_1e5_m_per_s": 2.97, "resistivity_times_mean_free_path_1e-16_ohm_m2": 25.8, "lowest_plasma_frequency_eV": 2.06, "highest_plasma_frequency_eV": 3.21, "resistivity_times_mean_free_path_along_best_axis_1e-16_ohm_m2": 17.7, "resistivity_times_mean_free_path_along_worst_axis_1e-16_ohm_m2": 38.3}, "ground_state": {"method": "r²SCAN", "program": "dft", "energy_above_hull_meV_per_atom": 29, "magnetic_order": "antiferromagnetic"}, "notes_on_the_results": {"notes": ["The plasma frequency is 3.21 eV along a, 2.08 along b and 2.06 along c, with a root mean square of 2.51. On their own k-mesh, these sums have 0.72 states per eV and atom at the Fermi level.", "The resistivity times λ is 17.7 × 10⁻¹⁶ Ω m² along a, 29.7 along c and 38.3 along b, with a harmonic mean of 25.8.", "The remaining notes are on the crystal's structure and ground state.", "Learned potentials relaxed some other structures of this formula and put them higher, and DFT didn't calculate them, so one may still be lower.", "Only some starts reach its moments, and DFT often gives such a metal moments that the real one lacks, so this one's may not be real."]}, "run_times": {"this_property": ["r²SCAN single point with band energies, 5 runs (8 atoms, 420 k-points, spin-polarised): from 67 s (bands at 105 k-points) to 2.1 min (bands at 712 k-points) on 16 vCPUs (Intel Xeon), summing to 7.5 min.", "BoltzTraP2, band interpolation and Boltzmann transport, 3 runs (8 atoms): from 4 s (8 bands, 105 irreducible k-points) to 5 s (10 bands, 712 irreducible k-points) on 4 vCPUs (AMD EPYC), summing to 13 s.", "Together these used 2.0 vCPU-hours."]}}